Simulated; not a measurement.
{"formula": "Cs2LiGdAt6", "space_group": "Fm-3m", "property": "relaxed structure and formation energy", "method": {"name": "r²SCAN+rVV10", "program": "our DFT code", "known_error": "On compounds with a large volume per atom in our tests, it missed measured formation enthalpies by 0.06 eV per atom and volumes by 1.7% on average."}, "notes": ["DFT took every step of the relaxation. No distortion of lower symmetry was looked for, except any that an order of spins or orbitals brings, so the crystal may be unstable against one.", "The values with spin–orbit coupling rest on a further run, with no atom moved and the spins started along c. All the others leave it out. In our tests on six compounds, our DFT code and VASP differed by 0.01 eV per atom on average in the coupling's effect on the formation energy.", "The hull is built from a list of measured and predicted phases of these elements, in the same method. Most of those were relaxed by a learned potential and then loosely by DFT, which in a few left the potential's cell as it was.", "Our list of phases has no other structure of this formula, so none was compared.", "Nearly all the compounds of At from which the hull is built are copies of like elements' compounds, so a missing competing phase is likelier than usual.", "Spin–orbit coupling, left out unless a result names it, is strong in At. In our r²SCAN tests it raised four astatides' formation energies by 0.2 eV per At atom, lowered KAtF₄'s by as much, and narrowed the astatides' gaps by up to 0.9 eV.", "Astatine has no stable isotope, so this crystal is radioactive.", "Its gap is called direct or indirect in the zone of the magnetic cell, which is twice as large as the crystal's primitive cell and folds its bands.", "The gap in r²SCAN+rVV10 is typically 20 to 30% too narrow, by our tests.", "With spin–orbit coupling a gap in r²SCAN+rVV10 is usually too narrow, so it needn't be nearer the real one than the gap without.", "r²SCAN+rVV10 can choose the wrong magnetic order, or give one to a crystal that really has none."], "caution": "Some of these results are doubtful; see the notes after them.", "values": {"formation_energy_eV_per_atom": -1.408, "energy_above_hull_meV_per_atom": 11, "band_gap_eV": 2.12, "gap_is_direct": true, "least_direct_gap_eV": 2.12, "density_g_per_cm3": 6.14, "volume_Å3_per_atom": 45.72, "magnetic_order": "antiferromagnetic", "kind_of_order_is_decided_in_this_method": false, "net_moment_μB_per_formula_unit": 0.0, "formation_energy_with_spin_orbit_eV_per_atom": -1.285, "band_gap_with_spin_orbit_eV": 1.49, "dimensions_of_bonding": 3, "is_polar": false, "nearest_neighbours_Å": {"Li–At": 3.01, "Gd–At": 3.11, "Cs–At": 4.32}, "neighbours": {"Cs": "12 At at 4.32 Å [CsAt₁₂ cuboctahedron]", "Li": "6 At at 3.01 Å [LiAt₆ octahedron]", "Gd": "6 At at 3.11 Å [GdAt₆ octahedron]", "At": "1 Li at 3.01 Å, 1 Gd at 3.11 Å and 4 Cs at 4.32 Å"}, "lowest_mixture_of_other_formulas": [{"formula": "Cs3GdAt6", "space_group": "P4_2/m", "share_of_atoms": 0.667, "formation_energy_eV_per_atom": -1.523, "structure_is_by_analogy": true}, {"formula": "Li3GdAt6", "space_group": "C2", "share_of_atoms": 0.333, "formation_energy_eV_per_atom": -1.211, "structure_is_by_analogy": true}], "energy_above_that_mixture_meV_per_atom": 11}, "structure": {"cell": {"a": 12.229}, "sites": [["Cs", "8c", 0.25, 0.25, 0.25], ["Li", "4a", 0, 0, 0], ["Gd", "4b", 0.5, 0.5, 0.5], ["At", "24e", 0.2459, 0, 0]], "relaxed_in": "r²SCAN+rVV10", "before_relaxation": {"source": "a guess, made by putting other elements into another crystal's structure, with its cell estimated from like compounds, by learned potentials and a fit to DFT's volumes", "space_group": "Fm-3m", "cell": {"a": 12.478}, "sites": [["Cs", "8c", 0.25, 0.25, 0.25], ["Li", "4a", 0, 0, 0], ["Gd", "4b", 0.5, 0.5, 0.5], ["At", "24e", 0.2487, 0, 0]]}}, "notes_on_the_results": {"notes": ["The formation energy is relative to bcc Cs, bcc Li, ferromagnetic hcp Gd and solid At₂ (a calculated form, as the solid has never been made).", "The relaxed crystal is itself among the listed phases, one built by analogy with a form of Cs₂LiYI₆.", "The magnetic order is undecided, since the lowest states are too close to rank with confidence. The spins lie 8.6 Å or more apart and hardly couple, so they would be paramagnetic at all but the lowest temperatures.", "Its band edges weren't searched for again with spin–orbit coupling, so its gap with that may be too wide."]}, "run_times": {"relaxation_and_ground_state": ["Our DFT code, r²SCAN+rVV10 single point, 4 runs (spin-polarised): from 52 s (10 atoms, 16 k-points, light settings) to 2.1 min (20 atoms, 8 k-points, light settings) on 4 vCPUs (Intel Xeon), summing to 5.7 min.", "Our DFT code, r²SCAN+rVV10 single point (20 atoms, 16 k-points, spin-polarised, light settings): 38 s on 16 vCPUs (Intel Xeon).", "Our DFT code, r²SCAN+rVV10 relaxation, 4 runs (spin-polarised): from 50 s (10 atoms, 5×5×5 k-mesh, 2 steps) to 2.2 min (20 atoms, 54 k-points, 2 steps) on 16 vCPUs, summing to 5.8 min.", "Our DFT code, r²SCAN+rVV10 single point with band energies, 3 runs (20 atoms, spin-polarised): from 37 s (54 k-points, bands at 15 k-points) to 84 s (54 k-points, bands at 4 k-points) on 16 vCPUs, summing to 3.0 min.", "Our DFT code, r²SCAN+rVV10+SOC single point with band energies (20 atoms, 8 k-points, bands at 7 k-points): 4.5 min on 16 vCPUs (AMD EPYC).", "Together these used 4.1 vCPU-hours."]}}